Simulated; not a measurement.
{"material": "Cmc2₁ Rb₂S₃(100) on Pn-3m Cu₂O(110)", "family": "junctions of semiconductors and insulators", "design": {"substrate": "Cu2O", "film": "Rb2S3", "fit": 1}, "method": "One abrupt interface between two stoichiometric slabs in vacuum, at 0 K, with the film strained to the substrate. Indices are on the axes of each space group's standard setting. Each crystal was relaxed beforehand in r²SCAN+rVV10 in VASP. The learned potential PET-MAD ranked its faces and endings, and with D3 chose the arrangement, and but for magnetic metals and some other magnets set the film's thinning and inner displacements and each slab's far face, which DFT holds as they are. r²SCAN+rVV10 in our DFT code (PAW, 480 eV, dipole correction) relaxed up to 6 Å on each side of the interface, and the same atoms of each slab alone, for up to three pairs of endings. The values are those of the pair with the highest work of separation less the cost of its two cuts, which is the potential's less what the bare slabs gain in DFT. That pair's bare substrate is then looked up in a table, made once beforehand, of the slabs that this library's calculations relaxed for the same cut of that face. The lowest in the same cell and on the same k-mesh is taken, unless one on another mesh, or in a smaller cell that tiles this one, is clearly lower. Any with more paired anions is passed over. The table's slab is run as it stands, in this cell and on this k-mesh, and here it's 0.24 J/m² lower than the search's own. So the work of separation, the substrate's bare levels and the dipole are that slab's. The bare film is the search's own, and may not be its lowest. The field that carries the joined cell's band edges to the interface is still fitted with the search's own slab. Band edges are those of the unstrained bulk crystals in HSE06, plus any spin–orbit shift, lined up by the atoms' potentials in each slab's middle, and followed to the interface along any field there. The spin–orbit shifts of Cu₂O and Rb₂S₃ are from r²SCAN in VASP.", "check_against_measurements": {"summary": "The valence offsets were compared with published measurements on 103 pairs, whatever face was measured, and the conduction offsets on 40, many of them derived from measured gaps. They were 0.91 and 0.93 eV off (root mean square). Half of the valence offsets were within 0.38 eV, but 19 missed by over 1 eV, and the worst by 3.9 eV. Sorted afterwards, those with a face that is said to be made neutral by a partly filled plane, or with a warning of a field, did no better than predicting no change, and those with a gap of over 6 eV were about 1.2 eV off. The work and the dipole are unchecked. About a fifth of the library was added after this comparison: most of its magnets, ordered alloys and semimetals, every crystal of over 24 atoms, and those with Pr, Nd or a noble gas.", "properties": {"valence offset": {"bar": "missed, with a mean error in a change of 0.92 eV, against a bar of 0.35 and 1.76 for predicting no change", "least_change_taken_as_resolved": "0.95 eV"}, "conduction offset": {"bar": "missed, with a mean error in a change of 0.70 eV, against a bar of 0.35 and 1.42 for predicting no change", "least_change_taken_as_resolved": "0.95 eV"}}}, "warnings": ["Nothing tests how far the two crystals would react in time, or whether this interface could be grown. Other faces, endings or oxygen contents can give very different values."], "caution": "Some of these results are doubtful; see the notes after them.", "substrate": {"formula": "Cu2O", "space_group": "Pn-3m", "lattice_lengths_A": [4.24, 4.24, 4.24], "face": "(110)", "cells_in_the_ending": 1, "outer_planes_before_relaxing": "Cu, Cu₂O₂ at 1.5 Å, Cu₂ at 3.0 Å (the cut goes through a plane of Cu₂, and leaves it partly filled, with Cu)", "on_the_relaxed_bare_face": "each element's outermost atom lies at a depth of 0.0 Å for O and 0.7 Å for Cu", "hse06_gap_eV": 1.95, "r2scan_rvv10_gap_without_spin_orbit_coupling_eV": 0.79, "spin_orbit_coupling_included": true, "bare_ionisation_energy_eV": null, "bare_electron_affinity_eV": null}, "film": {"formula": "Rb2S3", "space_group": "Cmc2_1", "lattice_lengths_A": [7.463, 10.368, 7.638], "face": "(100)", "cells_in_the_ending": 1, "outer_planes_before_relaxing": "S₂, Rb₄S₂ at 1.7 Å", "on_the_relaxed_bare_face": "each element's outermost atom lies at a depth of 0.0 Å for S and 1.3 Å for Rb", "note": "The lattice lengths are the unstrained crystal's, and the bare levels the strained film's.", "hse06_gap_eV": 2.4, "r2scan_rvv10_gap_without_spin_orbit_coupling_eV": 1.59, "spin_orbit_coupling_included": true, "bare_ionisation_energy_eV": 5.26, "bare_electron_affinity_eV": 2.86}, "fit": "1 cell of Rb₂S₃(100) on 3 of Cu₂O(110), with [001] along [1-11], in 76.3 Å² and 194 atoms; the film is strained by +0.2% and −3.9% in the plane and +1.2% along its normal", "values": {"valence_offset_eV": -0.14, "conduction_offset_eV": 0.31, "work_of_separation_J_per_m2": 0.81, "shortest_distance_across_A": 2.09, "interface_dipole_eV": null, "alignment": "between types I and II, as the two valence edges are nearly level"}, "standard_errors": {}, "definitions": {"valence_offset_eV": "The film's valence edge less the substrate's.", "conduction_offset_eV": "The film's conduction edge less the substrate's.", "work_of_separation_J_per_m2": "The energy to part the interface into two relaxed slabs, with the film still strained.", "shortest_distance_across_A": "The shortest distance between an atom of the substrate and one of the film.", "interface_dipole_eV": "How far joining raises the film's levels against the substrate's, from where a common vacuum level puts them."}, "search": ["the learned potential PET-MAD, with D3's dispersion, relaxed 32 placings, and has a work of separation of 1.06 J/m² for this one, against its own bare slabs", "Cu₂O ends, before relaxing and in one cell of its face, in Cu, Cu₂O₂ at 1.5 Å, Cu₂ at 3.0 Å (the cut goes through a plane of Cu₂, and leaves it partly filled, with Cu)", "Rb₂S₃ ends, before relaxing and in one cell of its face, in S₂, Rb₄S₂ at 1.7 Å"], "other_endings": [], "bonding": "shortest distance across 2.09 Å (S–Cu, the film's atom first); contacts within 1.17 times their covalent radii and 0.7 Å of both atoms' shortest: S–Cu 3.9 per nm² at 2.09–2.25 Å, Rb–O 2.6 per nm² at 2.72–3.02 Å, Rb–Cu 1.3 per nm² at 3.40 Å", "structure": {"cell_A": [[4.24, 5.996, 0.0], [-8.48, 5.996, 0.0], [0.0, 0.0, 56.0]], "symbols": "Cu Cu Cu O O Cu Cu Cu Cu O O Cu Cu Cu Cu O O Cu Cu Cu Cu O O Cu Cu Cu Cu O O Cu Cu Cu Cu O O Cu Cu Cu Cu O O Cu Cu Cu Cu O O Cu Cu Cu Cu O O Cu Cu Cu Cu O O Cu Cu Cu Cu O O Cu Cu Cu Cu O O Cu Cu Cu Cu O O Cu Cu Cu Cu O O Cu Cu Cu Cu O O Cu Cu Cu Cu O O Cu Cu Cu Cu O O Cu Cu Cu Cu O O Cu Cu Cu Cu O O Cu Cu Cu Cu O O Cu Cu Cu Cu O O Cu Cu Cu Cu O O Cu Cu Cu Cu O O Cu Cu Cu Cu O O Cu S S Rb Rb Rb Rb S S S S S S Rb Rb Rb Rb S S S S S S Rb Rb Rb Rb S S S S S S Rb Rb Rb Rb S S S S S S Rb Rb Rb Rb S S S S", "substrate_atoms": 144, "positions_from_the_learned_potential_A": [[-2.42, 9.0, 6.89], [-5.12, 4.6, 7.71], [-0.88, 7.41, 7.7], [-4.19, 9.0, 7.55], [-1.99, 6.0, 7.57], [-3.1, 6.0, 9.02], [-3.32, 8.99, 9.21], [-1.0, 7.51, 10.56], [-5.24, 4.49, 10.56], [-4.19, 6.0, 10.52], [-2.09, 9.0, 10.59], [-3.18, 8.99, 12.04], [-3.18, 6.0, 12.04], [-5.3, 4.5, 13.54], [-1.06, 7.49, 13.54], [-4.24, 8.99, 13.54], [-2.12, 6.0, 13.54], [-3.18, 6.0, 15.04], [-3.18, 8.99, 15.04], [-1.06, 7.49, 16.54], [-5.3, 4.5, 16.54], [-4.24, 6.0, 16.54], [-2.12, 8.99, 16.54], [-3.18, 8.99, 18.04], [-3.18, 6.0, 18.04], [-5.3, 4.5, 19.54], [-1.06, 7.49, 19.54], [-4.24, 8.99, 19.54], [-2.12, 6.0, 19.54], [-3.18, 6.0, 21.04], [-3.18, 8.99, 21.04], [-1.06, 7.49, 22.54], [-5.3, 4.5, 22.54], [-4.24, 6.0, 22.54], [-2.12, 8.99, 22.54], [-3.18, 8.99, 24.04], [-3.18, 6.0, 24.04], [-5.2, 4.47, 25.45], [-1.02, 7.49, 25.56], [-4.2, 9.01, 25.55], [-2.11, 6.02, 25.53], [-3.36, 5.98, 26.89], [-3.29, 8.94, 27.16], [-1.23, 7.55, 28.46], [-5.7, 4.46, 28.5], [-4.57, 5.91, 28.29], [-2.41, 8.93, 28.76], [-7.64, 5.89, 29.36], [1.82, 3.0, 6.89], [-5.12, 10.59, 7.71], [-5.12, 7.41, 7.7], [0.05, 3.0, 7.55], [-6.23, 6.0, 7.57], [-7.34, 6.0, 9.02], [0.92, 3.0, 9.21], [-5.24, 7.51, 10.56], [-5.24, 10.48, 10.56], [-8.43, 6.0, 10.52], [-6.33, 9.0, 10.59], [1.06, 3.0, 12.04], [-7.42, 6.0, 12.04], [3.18, 4.5, 13.54], [-5.3, 7.49, 13.54], [-0.0, 3.0, 13.54], [-6.36, 6.0, 13.54], [-7.42, 6.0, 15.04], [1.06, 3.0, 15.04], [-5.3, 7.49, 16.54], [3.18, 4.5, 16.54], [0.0, 0.0, 16.54], [2.12, 3.0, 16.54], [1.06, 3.0, 18.04], [-7.42, 6.0, 18.04], [3.18, 4.5, 19.54], [-5.3, 7.49, 19.54], [-0.0, 3.0, 19.54], [-6.36, 6.0, 19.54], [-7.42, 6.0, 21.04], [1.06, 3.0, 21.04], [-5.3, 7.49, 22.54], [3.18, 4.5, 22.54], [0.0, 0.0, 22.54], [2.12, 3.0, 22.54], [1.06, 3.0, 24.04], [-7.42, 6.0, 24.04], [-5.29, 10.48, 25.42], [-5.21, 7.49, 25.45], [0.03, 3.02, 25.55], [-6.24, 5.98, 25.43], [-7.53, 5.89, 26.73], [0.87, 2.88, 27.2], [-5.76, 7.32, 28.49], [2.8, 4.21, 28.19], [3.78, 5.76, 27.86], [1.76, 2.82, 28.83], [1.52, 6.04, 29.51], [-2.42, 3.0, 6.89], [-0.88, 4.6, 7.71], [-0.88, 1.41, 7.7], [-4.19, 3.0, 7.55], [2.24, 6.0, 7.57], [1.14, 6.0, 9.02], [-3.32, 3.0, 9.21], [-1.0, 1.52, 10.56], [-1.0, 4.49, 10.56], [0.05, 6.0, 10.52], [-2.09, 3.0, 10.59], [-3.18, 3.0, 12.04], [1.06, 6.0, 12.04], [-1.06, 4.5, 13.54], [-1.06, 1.5, 13.54], [-4.24, 3.0, 13.54], [2.12, 6.0, 13.54], [1.06, 6.0, 15.04], [-3.18, 3.0, 15.04], [-1.06, 1.5, 16.54], [-1.06, 4.5, 16.54], [-0.0, 6.0, 16.54], [-2.12, 3.0, 16.54], [-3.18, 3.0, 18.04], [1.06, 6.0, 18.04], [-1.06, 4.5, 19.54], [-1.06, 1.5, 19.54], [-4.24, 3.0, 19.54], [2.12, 6.0, 19.54], [1.06, 6.0, 21.04], [-3.18, 3.0, 21.04], [-1.06, 1.5, 22.54], [-1.06, 4.5, 22.54], [-0.0, 6.0, 22.54], [-2.12, 3.0, 22.54], [-3.18, 3.0, 24.04], [1.06, 6.0, 24.04], [-1.02, 4.53, 25.54], [-1.03, 1.52, 25.42], [-4.16, 2.97, 25.59], [2.14, 6.0, 25.48], [0.96, 6.07, 26.9], [-3.1, 3.03, 27.11], [-1.2, 1.47, 28.08], [-1.1, 4.58, 28.3], [-0.04, 6.12, 28.46], [-2.02, 3.03, 28.58], [-3.11, 5.81, 29.44], [-1.78, 5.73, 49.11], [3.89, 6.22, 49.11], [-6.2, 5.83, 47.27], [-3.02, 8.08, 47.27], [0.31, 3.33, 47.79], [0.93, 7.39, 47.79], [3.35, 5.2, 47.39], [-2.56, 4.89, 47.39], [-0.73, 0.53, 45.78], [-1.36, 5.48, 45.78], [-5.71, 8.51, 45.39], [-0.66, 9.43, 45.39], [-2.05, 2.85, 43.7], [1.26, 4.99, 43.7], [-3.86, 6.18, 43.7], [-3.48, 10.41, 43.7], [-1.04, 8.25, 43.7], [-6.69, 7.76, 43.7], [-0.75, 9.47, 42.03], [-5.65, 8.45, 42.03], [-1.41, 5.45, 41.6], [3.49, 6.47, 41.6], [-6.29, 5.85, 39.92], [-2.98, 7.99, 39.92], [0.38, 3.18, 39.92], [0.76, 7.41, 39.92], [3.2, 5.25, 39.92], [-2.45, 4.77, 39.92], [3.49, 6.47, 38.25], [-1.41, 5.45, 38.25], [-5.65, 8.45, 37.82], [-0.75, 9.47, 37.82], [-2.09, 2.81, 36.27], [1.25, 4.98, 36.16], [-3.76, 6.24, 35.97], [-3.5, 10.41, 36.17], [-1.06, 8.25, 36.16], [-6.69, 7.76, 36.14], [-0.85, 9.46, 34.47], [-5.73, 8.53, 34.44], [-1.2, 5.1, 34.08], [-0.75, 0.62, 34.08], [-6.32, 5.87, 32.69], [-3.78, 8.73, 31.11], [0.04, 3.33, 31.27], [0.74, 7.63, 32.42], [3.01, 5.17, 32.7], [-2.69, 5.04, 32.67], [3.3, 6.11, 30.75], [-1.8, 6.1, 31.05]], "relaxed_positions_A": [[-2.42, 9.0, 6.89], [-5.12, 4.6, 7.71], [-0.88, 7.41, 7.7], [-4.19, 9.0, 7.55], [-1.99, 6.0, 7.57], [-3.1, 6.0, 9.02], [-3.32, 8.99, 9.21], [-1.0, 7.51, 10.56], [-5.24, 4.49, 10.56], [-4.19, 6.0, 10.52], [-2.09, 9.0, 10.59], [-3.18, 8.99, 12.04], [-3.18, 6.0, 12.04], [-5.3, 4.5, 13.54], [-1.06, 7.49, 13.54], [-4.24, 8.99, 13.54], [-2.12, 6.0, 13.54], [-3.18, 6.0, 15.04], [-3.18, 8.99, 15.04], [-1.06, 7.49, 16.54], [-5.3, 4.5, 16.54], [-4.24, 6.0, 16.54], [-2.12, 8.99, 16.54], [-3.18, 8.99, 18.04], [-3.18, 6.0, 18.04], [-5.3, 4.5, 19.54], [-1.06, 7.49, 19.54], [-4.24, 8.99, 19.54], [-2.12, 6.0, 19.54], [-3.18, 6.0, 21.04], [-3.18, 8.99, 21.04], [-1.06, 7.49, 22.54], [-5.3, 4.5, 22.54], [-4.24, 6.0, 22.54], [-2.12, 8.99, 22.54], [-3.18, 8.99, 24.04], [-3.18, 6.0, 24.04], [-5.2, 4.46, 25.46], [-1.02, 7.5, 25.56], [-4.19, 9.01, 25.57], [-2.11, 6.01, 25.53], [-3.36, 5.96, 26.89], [-3.27, 8.92, 27.17], [-1.23, 7.53, 28.52], [-5.71, 4.45, 28.52], [-4.59, 5.88, 28.3], [-2.41, 8.92, 28.79], [-7.65, 5.93, 29.36], [1.82, 3.0, 6.89], [-5.12, 10.59, 7.71], [-5.12, 7.41, 7.7], [0.05, 3.0, 7.55], [-6.23, 6.0, 7.57], [-7.34, 6.0, 9.02], [0.92, 3.0, 9.21], [-5.24, 7.51, 10.56], [-5.24, 10.48, 10.56], [-8.43, 6.0, 10.52], [-6.33, 9.0, 10.59], [1.06, 3.0, 12.04], [-7.42, 6.0, 12.04], [3.18, 4.5, 13.54], [-5.3, 7.49, 13.54], [0.0, 3.0, 13.54], [-6.36, 6.0, 13.54], [-7.42, 6.0, 15.04], [1.06, 3.0, 15.04], [-5.3, 7.49, 16.54], [3.18, 4.5, 16.54], [0.0, 0.0, 16.54], [2.12, 3.0, 16.54], [1.06, 3.0, 18.04], [-7.42, 6.0, 18.04], [3.18, 4.5, 19.54], [-5.3, 7.49, 19.54], [0.0, 3.0, 19.54], [-6.36, 6.0, 19.54], [-7.42, 6.0, 21.04], [1.06, 3.0, 21.04], [-5.3, 7.49, 22.54], [3.18, 4.5, 22.54], [0.0, 0.0, 22.54], [2.12, 3.0, 22.54], [1.06, 3.0, 24.04], [-7.42, 6.0, 24.04], [-5.3, 10.48, 25.44], [-5.21, 7.5, 25.45], [0.05, 3.01, 25.56], [-6.22, 5.98, 25.43], [-7.52, 5.89, 26.72], [0.9, 2.88, 27.21], [-5.74, 7.3, 28.52], [2.82, 4.2, 28.21], [3.8, 5.75, 27.86], [1.79, 2.81, 28.85], [1.53, 6.05, 29.51], [-2.42, 3.0, 6.89], [-0.88, 4.6, 7.71], [-0.88, 1.41, 7.7], [-4.19, 3.0, 7.55], [2.24, 6.0, 7.57], [1.14, 6.0, 9.02], [-3.32, 3.0, 9.21], [-1.0, 1.52, 10.56], [-1.0, 4.49, 10.56], [0.05, 6.0, 10.52], [-2.09, 3.0, 10.59], [-3.18, 3.0, 12.04], [1.06, 6.0, 12.04], [-1.06, 4.5, 13.54], [-1.06, 1.5, 13.54], [-4.24, 3.0, 13.54], [2.12, 6.0, 13.54], [1.06, 6.0, 15.04], [-3.18, 3.0, 15.04], [-1.06, 1.5, 16.54], [-1.06, 4.5, 16.54], [0.0, 6.0, 16.54], [-2.12, 3.0, 16.54], [-3.18, 3.0, 18.04], [1.06, 6.0, 18.04], [-1.06, 4.5, 19.54], [-1.06, 1.5, 19.54], [-4.24, 3.0, 19.54], [2.12, 6.0, 19.54], [1.06, 6.0, 21.04], [-3.18, 3.0, 21.04], [-1.06, 1.5, 22.54], [-1.06, 4.5, 22.54], [0.0, 6.0, 22.54], [-2.12, 3.0, 22.54], [-3.18, 3.0, 24.04], [1.06, 6.0, 24.04], [-1.02, 4.52, 25.54], [-1.04, 1.52, 25.43], [-4.15, 2.96, 25.6], [2.13, 6.0, 25.49], [0.96, 6.05, 26.92], [-3.08, 3.02, 27.11], [-1.18, 1.46, 28.12], [-1.11, 4.57, 28.3], [-0.04, 6.1, 28.48], [-2.03, 3.02, 28.61], [-3.17, 5.83, 29.48], [-1.78, 5.74, 49.1], [3.9, 6.22, 49.1], [-6.19, 5.84, 47.26], [-3.01, 8.09, 47.27], [0.31, 3.34, 47.78], [0.93, 7.4, 47.78], [3.36, 5.21, 47.38], [-2.56, 4.9, 47.38], [-0.72, 0.54, 45.77], [-1.36, 5.49, 45.77], [-5.71, 8.52, 45.39], [-0.66, 9.43, 45.38], [-2.05, 2.86, 43.69], [1.27, 5.0, 43.69], [-3.86, 6.19, 43.69], [-3.48, 10.41, 43.69], [-1.03, 8.26, 43.69], [-6.68, 7.77, 43.69], [-0.74, 9.48, 42.02], [-5.64, 8.46, 42.02], [-1.41, 5.46, 41.59], [3.49, 6.48, 41.59], [-6.29, 5.85, 39.92], [-2.97, 7.99, 39.92], [0.38, 3.19, 39.92], [0.76, 7.42, 39.92], [3.21, 5.26, 39.92], [-2.44, 4.78, 39.92], [3.5, 6.48, 38.25], [-1.4, 5.46, 38.24], [-5.65, 8.45, 37.82], [-0.75, 9.48, 37.81], [-2.09, 2.82, 36.27], [1.24, 4.99, 36.15], [-3.75, 6.24, 35.96], [-3.5, 10.41, 36.17], [-1.06, 8.25, 36.16], [-6.68, 7.76, 36.13], [-0.83, 9.48, 34.49], [-5.71, 8.56, 34.45], [-1.18, 5.08, 34.08], [-0.76, 0.62, 34.1], [-6.33, 5.88, 32.7], [-3.83, 8.76, 31.1], [0.05, 3.37, 31.26], [0.72, 7.63, 32.41], [3.01, 5.2, 32.69], [-2.7, 5.05, 32.7], [3.31, 6.17, 30.75], [-1.84, 6.13, 31.07]], "largest_force_eV_per_A": 0.031}, "notes_on_the_results": {"warnings": ["Cu₂O's bare levels, and so the dipole, are those of its partly filled plane, and may be far from a real surface's. So may the line-up, where the crystals hardly bond.", "The joined cell has rearranged, moving an atom of Rb in Rb₂S₃ by 1.7 Å, and another search could end elsewhere.", "Alone, the slab of Cu₂O has rearranged, moving an atom of Cu by 2.1 Å. Its bare levels are that slab's, and the work is measured against it.", "The method joins the film to the table's slab again only where under 0.5 J/m² of work is left, so this joined cell is the search's own, and may not be the lowest. A lower one would have a higher work, and could have another line-up and dipole.", "The comparison with measurements had each search's own bare slabs and joined cell, so it doesn't test a work that is found this way."], "why_null": "Values of bare_ionisation_energy_eV, bare_electron_affinity_eV and interface_dipole_eV that aren't known to be sound are left out."}, "run_times": ["structure search with the learned potential PET-MAD and D3 (194 atoms): 526 s on 16 vCPUs (AMD EPYC).", "r²SCAN+rVV10 potentials and edges of a bulk crystal in our DFT code, 2 runs (6 to 10 atoms): 6 to 9 s each on 16 vCPUs (AMD EPYC).", "HSE06 band edges of a bulk crystal in our DFT code, 2 runs (6 to 10 atoms): 9 to 13 s each on 16 vCPUs (AMD EPYC).", "r²SCAN+rVV10 relaxation of a slab in our DFT code, 3 runs (50 to 194 atoms): 32 to 390 s each on 16 vCPUs (AMD EPYC).", "r²SCAN+rVV10 single point of a slab in our DFT code, 3 runs (50 to 194 atoms): 35 to 349 s each on 16 vCPUs (AMD EPYC).", "r²SCAN+rVV10 single point of the table's slab in our DFT code (144 atoms): 244 s on 16 vCPUs (AMD EPYC).", "HSE06 band edges of Cu₂O, at listed points and over the zone, in our DFT code (6 atoms): 9 s on 16 vCPUs (AMD EPYC).", "HSE06 band edges of Rb₂S₃, at listed points and over the zone, in our DFT code (10 atoms): 16 s on 16 vCPUs (AMD EPYC)."]}